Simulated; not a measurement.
{"series": "Ordered monolayers: R–OH → RO* + ½ H₂; bare Ni(111); 5.50 molecules per nm²", "what_changes": "the tail", "about": "These values are gathered from the members' own records, and the series may have further members that aren't given here. A pair of members is compared in the methods that have both. The methods disagree on it if two put it in opposite orders, each by more than any stated margin, and it's otherwise too close to tell if one is within that margin. Signs are counted likewise. A percentage is null where the mean size is within the margin. Agreement between methods doesn't show that they're right.", "quantities": [{"quantity": "the energy of the equation, per molecule, in eV", "methods_and_checks": ["Plane-wave PAW DFT in VASP 6.6.1, at 0 K with no vibrations. rev-vdW-DF2 relaxed the structures, and r²SCAN+rVV10, optB88-vdW and BEEF-vdW are single points on those. These calculations missed our marks against measured monolayers, as their changes of work function are off by 69 to 87%, mostly too negative, and their energies are unchecked. A second, harder search of 55 random layers found a packing over 0.1 eV lower for 3 of them, by up to 0.3 eV (16%). It moved their changes of work function, which depend strongly on the packing, by about 0.14 eV (12%) on average, and by up to 1.6 eV."], "members": [{"member": "R = butyl", "note": "This layer is overcrowded: in rev-vdW-DF2 that of 4.81 per nm², at -0.83 eV a molecule, is lower even per area.", "rev-vdW-DF2": -0.7, "r²SCAN+rVV10": -1.06, "optB88-vdW": -0.88, "BEEF-vdW": -0.28}, {"member": "R = octyl", "rev-vdW-DF2": -1.02, "r²SCAN+rVV10": -1.4, "optB88-vdW": -1.35, "BEEF-vdW": -0.52}], "agreement": {"margin": 0.1, "all methods": {"on_each_member's_sign": {"agree": 2, "disagree": 0}, "on_each_pair's_order": {"agree": 1, "disagree": 0}}, "r²SCAN+rVV10 against rev-vdW-DF2": {"on_each_member's_sign": {"agree": 2, "disagree": 0}, "on_each_pair's_order": {"agree": 1, "disagree": 0}, "mean_difference": -0.37, "mean_absolute_difference_as_percent_of_the_mean_size": 43.0, "mean_absolute_difference_in_changes_between_members_as_percent_of_their_mean_size": 6.2}, "optB88-vdW against rev-vdW-DF2": {"on_each_member's_sign": {"agree": 2, "disagree": 0}, "on_each_pair's_order": {"agree": 1, "disagree": 0}, "mean_difference": -0.255, "mean_absolute_difference_as_percent_of_the_mean_size": 29.7, "mean_absolute_difference_in_changes_between_members_as_percent_of_their_mean_size": 46.9}, "BEEF-vdW against rev-vdW-DF2": {"on_each_member's_sign": {"agree": 2, "disagree": 0}, "on_each_pair's_order": {"agree": 1, "disagree": 0}, "mean_difference": 0.46, "mean_absolute_difference_as_percent_of_the_mean_size": 53.5, "mean_absolute_difference_in_changes_between_members_as_percent_of_their_mean_size": 25.0}}}, {"quantity": "the change of work function, in eV", "methods_and_checks": ["Plane-wave PAW DFT in VASP 6.6.1, at 0 K with no vibrations. rev-vdW-DF2 relaxed the structures, and r²SCAN+rVV10, optB88-vdW and BEEF-vdW are single points on those. These calculations missed our marks against measured monolayers, as their changes of work function are off by 69 to 87%, mostly too negative, and their energies are unchecked. A second, harder search of 55 random layers found a packing over 0.1 eV lower for 3 of them, by up to 0.3 eV (16%). It moved their changes of work function, which depend strongly on the packing, by about 0.14 eV (12%) on average, and by up to 1.6 eV."], "members": [{"member": "R = butyl", "note": "This layer is overcrowded: in rev-vdW-DF2 that of 4.81 per nm², at -0.83 eV a molecule, is lower even per area.", "rev-vdW-DF2": -2.22, "r²SCAN+rVV10": -1.94, "optB88-vdW": -2.19, "BEEF-vdW": -2.04}, {"member": "R = octyl", "rev-vdW-DF2": -2.22, "r²SCAN+rVV10": -1.92, "optB88-vdW": -2.17, "BEEF-vdW": -2.03}], "agreement": {"margin": 0.3, "all methods": {"on_each_member's_sign": {"agree": 2, "disagree": 0}, "on_each_pair's_order": {"agree": 0, "disagree": 0, "too_close_to_tell": 1}}, "r²SCAN+rVV10 against rev-vdW-DF2": {"on_each_member's_sign": {"agree": 2, "disagree": 0}, "on_each_pair's_order": {"agree": 0, "disagree": 0, "too_close_to_tell": 1}, "mean_difference": 0.29, "mean_absolute_difference_as_percent_of_the_mean_size": 13.1, "mean_absolute_difference_in_changes_between_members_as_percent_of_their_mean_size": null}, "optB88-vdW against rev-vdW-DF2": {"on_each_member's_sign": {"agree": 2, "disagree": 0}, "on_each_pair's_order": {"agree": 0, "disagree": 0, "too_close_to_tell": 1}, "mean_difference": 0.04, "mean_absolute_difference_as_percent_of_the_mean_size": 1.8, "mean_absolute_difference_in_changes_between_members_as_percent_of_their_mean_size": null}, "BEEF-vdW against rev-vdW-DF2": {"on_each_member's_sign": {"agree": 2, "disagree": 0}, "on_each_pair's_order": {"agree": 0, "disagree": 0, "too_close_to_tell": 1}, "mean_difference": 0.185, "mean_absolute_difference_as_percent_of_the_mean_size": 8.3, "mean_absolute_difference_in_changes_between_members_as_percent_of_their_mean_size": null}}}]}